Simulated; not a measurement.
{"material": "Pbam Ca₂SnO₄(010) on P-62m SrP(10-10)", "family": "junctions of semiconductors and insulators", "design": {"substrate": "SrP", "film": "Ca2SnO4", "fit": 1}, "method": "One abrupt interface between two stoichiometric slabs in vacuum, at 0 K, with the film strained to the substrate. Indices are on the axes of each space group's standard setting. Each crystal was relaxed beforehand in r²SCAN+rVV10 in VASP. The learned potential PET-MAD ranked its faces and endings, and with D3 chose the arrangement, and but for magnetic metals and some other magnets set the film's thinning and inner displacements and each slab's far face, which DFT holds as they are. r²SCAN+rVV10 in our DFT code (PAW, 480 eV, dipole correction) relaxed up to 6 Å on each side of the interface, and the same atoms of each slab alone, for up to three pairs of endings. The values are those of the pair with the highest work of separation less the cost of its two cuts, which is the potential's less what the bare slabs gain in DFT. Band edges are those of the unstrained bulk crystals in HSE06, plus any spin–orbit shift from r²SCAN in VASP, lined up by the atoms' potentials in each slab's middle, and followed to the interface along any field there.", "check_against_measurements": {"summary": "The valence offsets were compared with published measurements on 103 pairs, whatever face was measured, and the conduction offsets on 40, many of them derived from measured gaps. They were 0.91 and 0.93 eV off (root mean square). Half of the valence offsets were within 0.38 eV, but 19 missed by over 1 eV, and the worst by 3.9 eV. Sorted afterwards, those with a face that is said to be made neutral by a partly filled plane, or with a warning of a field, did no better than predicting no change, and those with a gap of over 6 eV were about 1.2 eV off. The work and the dipole are unchecked. About a fifth of the library was added after this comparison: most of its magnets, ordered alloys and semimetals, every crystal of over 24 atoms, and those with Pr, Nd or a noble gas.", "properties": {"valence offset": {"bar": "missed, with a mean error in a change of 0.92 eV, against a bar of 0.35 and 1.76 for predicting no change", "least_change_taken_as_resolved": "0.95 eV"}, "conduction offset": {"bar": "missed, with a mean error in a change of 0.70 eV, against a bar of 0.35 and 1.42 for predicting no change", "least_change_taken_as_resolved": "0.95 eV"}}}, "warnings": ["Nothing tests how far the two crystals would react in time, or whether this interface could be grown. Other faces, endings or oxygen contents can give very different values."], "caution": "Some of these results are doubtful; see the notes after them.", "substrate": {"formula": "SrP", "space_group": "P-62m", "lattice_lengths_A": [8.055, 8.055, 6.027], "face": "(10-10)", "cells_in_the_ending": 1, "outer_planes_before_relaxing": "SrP₂, Sr at 0.4 Å, Sr₂P₂ at 2.5 Å", "on_the_relaxed_bare_face": "each element's outermost atom lies at a depth of 0.0 Å for Sr and 0.2 Å for P", "hse06_gap_eV": 1.14, "r2scan_rvv10_gap_without_spin_orbit_coupling_eV": 0.73, "spin_orbit_coupling_included": true, "bare_ionisation_energy_eV": 3.21, "bare_electron_affinity_eV": 2.07}, "film": {"formula": "Ca2SnO4", "space_group": "Pbam", "lattice_lengths_A": [5.748, 9.68, 3.268], "face": "(010)", "cells_in_the_ending": 1, "outer_planes_before_relaxing": "O, Sn at 0.5 Å, O at 1.0 Å, CaO at 2.3 Å", "on_the_relaxed_bare_face": "each element's outermost atom lies at a depth of 0.0 Å for O, 0.6 Å for Sn and 2.1 Å for Ca", "note": "The lattice lengths are the unstrained crystal's, and the bare levels the strained film's.", "hse06_gap_eV": 4.47, "r2scan_rvv10_gap_without_spin_orbit_coupling_eV": 3.46, "spin_orbit_coupling_included": true, "bare_ionisation_energy_eV": 7.98, "bare_electron_affinity_eV": 3.51}, "fit": "5 cells of Ca₂SnO₄(010) on 2 of SrP(10-10), with [100] along [0001], in 97.1 Å² and 236 atoms; the film is strained by +4.9% and −1.4% in the plane and −1.3% along its normal", "values": {"valence_offset_eV": -3.17, "conduction_offset_eV": 0.17, "work_of_separation_J_per_m2": 1.47, "shortest_distance_across_A": 2.28, "interface_dipole_eV": 1.61, "alignment": "straddling (type I), with the lower conduction edge in SrP and the higher valence edge in SrP"}, "standard_errors": {"valence_offset_eV": 0.08, "conduction_offset_eV": 0.08, "interface_dipole_eV": 0.08}, "definitions": {"valence_offset_eV": "The film's valence edge less the substrate's.", "conduction_offset_eV": "The film's conduction edge less the substrate's.", "work_of_separation_J_per_m2": "The energy to part the interface into two relaxed slabs, with the film still strained.", "shortest_distance_across_A": "The shortest distance between an atom of the substrate and one of the film.", "interface_dipole_eV": "How far joining raises the film's levels against the substrate's, from where a common vacuum level puts them.", "standard_errors": "Rough allowances for tied endings, a field in a slab, charge in r²SCAN's bands or a semimetal's gap on the k-mesh. They aren't statistical, and leave out the method's own error."}, "search": ["the learned potential PET-MAD, with D3's dispersion, relaxed 40 placings of 3 pairs of endings, and has a work of separation of 1.51 J/m² for this one", "SrP ends, before relaxing and in one cell of its face, in SrP₂, Sr at 0.4 Å, Sr₂P₂ at 2.5 Å", "Ca₂SnO₄ ends, before relaxing and in one cell of its face, in O, Sn at 0.5 Å, O at 1.0 Å, CaO at 2.3 Å"], "other_endings": ["in the same DFT with Ca₂SnO₄ ending in CaO, CaO at 1.3 Å, O at 2.6 Å, which ranks 0.48 J/m² behind: valence offset −3.60 eV, conduction offset −0.26 eV, dipole −0.68 eV and work of separation 0.99 J/m², with a bare ionisation energy of 6.13 eV for Ca₂SnO₄ and O–Sr nearest across (its joined cell's furthest atom, of Ca, moved 1.60 Å; less sure, for a field in a slab, states deep in a bare slab's gap, a rearranged joined cell and the start of a reaction or of mixing)", "in the same DFT with Ca₂SnO₄ ending in CaO, O at 1.4 Å, Sn at 1.9 Å, O at 2.3 Å, which ranks 0.56 J/m² behind: valence offset −4.24 eV, conduction offset −0.90 eV, dipole −1.09 eV and work of separation 1.13 J/m², with a bare ionisation energy of 6.35 eV for Ca₂SnO₄ and O–Sr nearest across (its joined cell's furthest atom, of Sr, moved 2.82 Å; less sure, for a field in a slab, charge in r²SCAN's own bands, states deep in a bare slab's gap and a rearranged joined cell)"], "bonding": "shortest distance across 2.28 Å (O–Sr, the film's atom first); contacts within 1.17 times their covalent radii and 0.7 Å of both atoms' shortest: O–Sr 9.3 per nm² at 2.28–2.63 Å, Sn–P 2.1 per nm² at 2.63–2.72 Å", "structure": {"cell_A": [[6.027, 0.0, 0.0], [0.0, 16.109, 0.0], [0.0, 0.0, 60.48]], "symbols": "Sr P P Sr Sr Sr P P Sr P P Sr Sr P P Sr Sr Sr P P Sr P P Sr Sr P P Sr Sr Sr P P Sr P P Sr Sr P P Sr Sr Sr P P Sr P P Sr Sr P P Sr Sr Sr P P Sr P P Sr Sr P P Sr Sr Sr P P Sr P P Sr Sr P P Sr Sr Sr P P Sr P P Sr Sr P P Sr Sr Sr P P Sr P P Sr Ca O O Ca O Sn O Ca O O Ca O Sn O Ca O O Ca O Sn O Ca O O Ca O Sn O Ca O O Ca O Sn O Ca O O Ca O Sn O Ca O O Ca O Sn O Ca O O Ca O Sn O Ca O O Ca O Sn O Ca O O Ca O Sn O Ca O O Ca O Sn O Ca O O Ca O Sn O Ca O O Ca O Sn O Ca O O Ca O Sn O Ca O O Ca O Sn O Ca O O Ca O Sn O Ca O O Ca O Sn O Ca O O Ca O Sn O Ca O O Ca O Sn O Ca O O Ca O Sn O", "substrate_atoms": 96, "positions_from_the_learned_potential_A": [[3.01, 5.83, 7.5], [4.91, 8.03, 7.69], [1.12, 8.03, 7.69], [0.0, 2.64, 7.79], [6.02, 6.46, 9.97], [3.01, 1.12, 9.89], [4.15, 4.02, 9.82], [1.88, 4.03, 9.82], [0.0, 2.8, 12.04], [4.87, 0.0, 12.24], [1.15, 0.0, 12.24], [3.01, 5.48, 12.43], [3.01, 1.45, 14.37], [4.87, 4.03, 14.56], [1.15, 4.03, 14.56], [0.0, 6.83, 14.76], [0.0, 2.45, 16.89], [3.01, 5.15, 16.89], [4.14, 8.05, 16.89], [1.89, 8.05, 16.89], [0.0, 6.83, 19.01], [4.87, 4.03, 19.21], [1.15, 4.03, 19.21], [3.01, 1.45, 19.4], [3.01, 5.48, 21.35], [4.87, 8.05, 21.54], [1.15, 8.05, 21.54], [0.0, 2.8, 21.74], [0.0, 6.48, 23.86], [3.01, 1.12, 23.86], [4.14, 4.03, 23.86], [1.89, 4.03, 23.86], [0.0, 2.8, 25.99], [4.87, 0.0, 26.19], [1.15, 0.0, 26.19], [3.01, 5.48, 26.38], [3.01, 1.45, 28.32], [4.87, 4.03, 28.51], [1.15, 4.03, 28.51], [6.0, 6.81, 28.79], [0.11, 2.4, 30.77], [3.04, 5.23, 30.88], [4.1, 0.14, 30.92], [1.89, 16.05, 30.78], [5.97, 7.08, 33.08], [5.18, 4.34, 32.61], [1.23, 4.19, 33.19], [3.78, 2.18, 34.17], [3.01, 13.89, 7.5], [4.91, 16.09, 7.69], [1.12, 16.08, 7.69], [0.0, 10.7, 7.79], [6.02, 14.52, 9.97], [3.01, 9.17, 9.89], [4.15, 12.08, 9.82], [1.88, 12.08, 9.82], [0.0, 10.86, 12.04], [4.87, 8.05, 12.24], [1.15, 8.05, 12.24], [3.01, 13.53, 12.43], [3.01, 9.51, 14.37], [4.87, 12.08, 14.56], [1.15, 12.08, 14.56], [0.0, 14.88, 14.76], [0.0, 10.51, 16.89], [3.01, 13.21, 16.89], [4.14, 16.11, 16.89], [1.89, 16.11, 16.89], [0.0, 14.88, 19.01], [4.87, 12.08, 19.21], [1.15, 12.08, 19.21], [3.01, 9.51, 19.4], [3.01, 13.53, 21.35], [4.87, 16.11, 21.54], [1.15, 16.11, 21.54], [0.0, 10.86, 21.74], [0.0, 14.54, 23.86], [3.01, 9.18, 23.86], [4.14, 12.08, 23.86], [1.89, 12.08, 23.86], [0.0, 10.86, 25.99], [4.87, 8.05, 26.19], [1.15, 8.05, 26.19], [3.01, 13.53, 26.38], [3.01, 9.51, 28.32], [4.87, 12.08, 28.51], [1.15, 12.08, 28.51], [6.0, 14.87, 28.76], [0.06, 10.39, 30.69], [3.01, 13.25, 30.92], [4.07, 8.25, 30.98], [1.88, 8.03, 30.77], [5.98, 15.22, 32.99], [5.28, 12.38, 32.62], [1.12, 12.33, 33.58], [3.77, 10.11, 34.11], [3.01, 15.83, 52.97], [1.5, 1.33, 52.98], [4.54, 1.33, 52.1], [0.28, 15.83, 51.95], [2.51, 15.83, 50.59], [3.85, 1.33, 50.17], [5.19, 15.83, 49.71], [1.32, 15.83, 48.42], [3.08, 1.33, 48.3], [0.06, 1.33, 47.27], [4.34, 15.82, 47.15], [2.19, 15.84, 45.88], [0.85, 1.34, 45.4], [5.54, 15.84, 44.92], [3.39, 15.85, 43.65], [1.64, 1.35, 43.53], [4.65, 1.35, 42.5], [0.38, 15.85, 42.38], [2.53, 15.84, 41.1], [3.87, 1.34, 40.62], [5.2, 15.83, 40.15], [1.28, 15.81, 38.97], [3.05, 1.33, 38.75], [0.05, 1.29, 37.85], [4.27, 15.85, 37.53], [2.18, 15.97, 36.19], [0.78, 1.41, 36.01], [5.47, 0.3, 34.99], [3.01, 2.94, 52.97], [1.5, 4.55, 52.98], [4.54, 4.55, 52.1], [0.28, 2.94, 51.95], [2.51, 2.94, 50.59], [3.85, 4.55, 50.17], [5.19, 2.94, 49.71], [1.32, 2.94, 48.42], [3.08, 4.55, 48.3], [0.06, 4.55, 47.27], [4.34, 2.94, 47.15], [2.19, 2.95, 45.88], [0.85, 4.56, 45.4], [5.54, 2.95, 44.92], [3.39, 2.96, 43.65], [1.64, 4.57, 43.53], [4.65, 4.57, 42.5], [0.38, 2.96, 42.38], [2.53, 2.95, 41.1], [3.87, 4.56, 40.62], [5.2, 2.96, 40.13], [1.34, 2.97, 38.95], [3.09, 4.57, 38.74], [0.19, 4.59, 37.69], [4.38, 2.99, 37.7], [2.24, 2.83, 36.16], [0.9, 4.57, 35.74], [5.49, 2.98, 35.64], [3.01, 6.16, 52.97], [1.5, 7.77, 52.98], [4.54, 7.77, 52.1], [0.28, 6.16, 51.95], [2.51, 6.16, 50.59], [3.85, 7.77, 50.17], [5.19, 6.16, 49.71], [1.32, 6.16, 48.42], [3.08, 7.77, 48.3], [0.06, 7.77, 47.27], [4.34, 6.16, 47.15], [2.19, 6.18, 45.88], [0.85, 7.78, 45.4], [5.54, 6.17, 44.92], [3.39, 6.19, 43.65], [1.64, 7.8, 43.53], [4.65, 7.79, 42.5], [0.38, 6.19, 42.38], [2.53, 6.17, 41.1], [3.87, 7.78, 40.62], [5.21, 6.17, 40.15], [1.34, 6.16, 38.93], [3.09, 7.79, 38.72], [0.09, 7.84, 37.8], [4.37, 6.19, 37.5], [2.28, 6.17, 36.31], [1.04, 7.75, 36.06], [5.74, 6.29, 35.42], [3.01, 9.38, 52.97], [1.5, 10.99, 52.98], [4.54, 10.99, 52.1], [0.28, 9.38, 51.95], [2.51, 9.38, 50.59], [3.85, 10.99, 50.17], [5.19, 9.38, 49.71], [1.32, 9.38, 48.42], [3.08, 10.99, 48.3], [0.06, 10.99, 47.27], [4.34, 9.38, 47.15], [2.19, 9.4, 45.88], [0.85, 11.01, 45.4], [5.54, 9.39, 44.92], [3.39, 9.41, 43.65], [1.64, 11.02, 43.53], [4.65, 11.02, 42.5], [0.38, 9.41, 42.38], [2.53, 9.39, 41.1], [3.87, 11.0, 40.62], [5.2, 9.39, 40.17], [1.33, 9.37, 39.05], [3.08, 10.98, 38.78], [0.23, 10.86, 37.83], [4.35, 9.48, 37.62], [2.31, 9.38, 36.12], [0.77, 10.94, 35.86], [0.01, 9.01, 34.81], [3.01, 12.6, 52.97], [1.5, 14.21, 52.98], [4.54, 14.21, 52.1], [0.28, 12.6, 51.95], [2.51, 12.6, 50.59], [3.85, 14.22, 50.17], [5.19, 12.6, 49.71], [1.32, 12.6, 48.42], [3.08, 14.22, 48.3], [0.06, 14.22, 47.27], [4.34, 12.6, 47.15], [2.19, 12.62, 45.88], [0.85, 14.23, 45.4], [5.54, 12.61, 44.92], [3.39, 12.63, 43.65], [1.64, 14.24, 43.53], [4.65, 14.24, 42.5], [0.38, 12.63, 42.38], [2.53, 12.61, 41.1], [3.87, 14.23, 40.62], [5.2, 12.64, 40.11], [1.32, 12.58, 38.87], [3.05, 14.26, 38.73], [6.03, 14.26, 37.52], [4.3, 12.56, 37.58], [2.1, 12.53, 36.57], [1.16, 14.17, 35.84], [4.79, 11.3, 35.77]], "relaxed_positions_A": [[3.01, 5.83, 7.5], [4.91, 8.03, 7.69], [1.12, 8.03, 7.69], [0.0, 2.64, 7.79], [6.02, 6.46, 9.97], [3.01, 1.12, 9.89], [4.15, 4.02, 9.82], [1.88, 4.03, 9.82], [0.0, 2.8, 12.04], [4.87, 0.0, 12.24], [1.15, 0.0, 12.24], [3.01, 5.48, 12.43], [3.01, 1.45, 14.37], [4.87, 4.03, 14.56], [1.15, 4.03, 14.56], [0.0, 6.83, 14.76], [0.0, 2.45, 16.89], [3.01, 5.15, 16.89], [4.14, 8.05, 16.89], [1.89, 8.05, 16.89], [0.0, 6.83, 19.01], [4.87, 4.03, 19.21], [1.15, 4.03, 19.21], [3.01, 1.45, 19.4], [3.01, 5.48, 21.35], [4.87, 8.05, 21.54], [1.15, 8.05, 21.54], [0.0, 2.8, 21.74], [0.0, 6.48, 23.86], [3.01, 1.12, 23.86], [4.14, 4.03, 23.86], [1.89, 4.03, 23.86], [0.0, 2.8, 25.99], [4.87, 0.0, 26.19], [1.15, 0.0, 26.19], [3.01, 5.48, 26.38], [3.01, 1.45, 28.32], [4.87, 4.03, 28.51], [1.15, 4.03, 28.51], [6.0, 6.82, 28.77], [0.09, 2.4, 30.76], [3.02, 5.19, 30.85], [4.09, 0.13, 30.93], [1.89, 16.06, 30.84], [5.91, 7.14, 33.12], [5.16, 4.35, 32.63], [1.22, 4.25, 33.19], [3.78, 2.21, 34.24], [3.01, 13.89, 7.5], [4.91, 16.09, 7.69], [1.12, 16.08, 7.69], [0.0, 10.7, 7.79], [6.02, 14.52, 9.97], [3.01, 9.17, 9.89], [4.15, 12.08, 9.82], [1.88, 12.08, 9.82], [0.0, 10.86, 12.04], [4.87, 8.05, 12.24], [1.15, 8.05, 12.24], [3.01, 13.53, 12.43], [3.01, 9.51, 14.37], [4.87, 12.08, 14.56], [1.15, 12.08, 14.56], [0.0, 14.88, 14.76], [0.0, 10.51, 16.89], [3.01, 13.21, 16.89], [4.14, 16.11, 16.89], [1.89, 16.11, 16.89], [0.0, 14.88, 19.01], [4.87, 12.08, 19.21], [1.15, 12.08, 19.21], [3.01, 9.51, 19.4], [3.01, 13.53, 21.35], [4.87, 16.11, 21.54], [1.15, 16.11, 21.54], [0.0, 10.86, 21.74], [0.0, 14.54, 23.86], [3.01, 9.18, 23.86], [4.14, 12.08, 23.86], [1.89, 12.08, 23.86], [0.0, 10.86, 25.99], [4.87, 8.05, 26.19], [1.15, 8.05, 26.19], [3.01, 13.53, 26.38], [3.01, 9.51, 28.32], [4.87, 12.08, 28.51], [1.15, 12.08, 28.51], [6.0, 14.87, 28.78], [0.07, 10.4, 30.71], [3.0, 13.21, 30.92], [4.07, 8.19, 30.95], [1.88, 8.02, 30.82], [5.97, 15.19, 33.06], [5.23, 12.38, 32.61], [1.17, 11.98, 33.28], [3.73, 10.19, 34.12], [3.02, 15.87, 52.97], [1.51, 1.37, 52.99], [4.54, 1.37, 52.11], [0.29, 15.87, 51.96], [2.51, 15.87, 50.6], [3.86, 1.37, 50.18], [5.19, 15.87, 49.72], [1.33, 15.87, 48.43], [3.09, 1.37, 48.31], [0.07, 1.37, 47.28], [4.34, 15.86, 47.16], [2.2, 15.88, 45.88], [0.86, 1.38, 45.41], [5.55, 15.88, 44.93], [3.4, 15.89, 43.65], [1.65, 1.39, 43.53], [4.66, 1.39, 42.51], [0.38, 15.89, 42.38], [2.53, 15.88, 41.11], [3.87, 1.38, 40.63], [5.21, 15.87, 40.18], [1.28, 15.84, 38.93], [3.06, 1.39, 38.77], [0.03, 1.36, 37.87], [4.27, 15.89, 37.53], [2.16, 16.05, 36.31], [0.76, 1.45, 36.02], [5.41, 0.42, 35.0], [3.02, 2.98, 52.97], [1.51, 4.59, 52.99], [4.54, 4.59, 52.11], [0.29, 2.98, 51.96], [2.51, 2.98, 50.6], [3.86, 4.59, 50.18], [5.19, 2.98, 49.72], [1.33, 2.98, 48.43], [3.09, 4.59, 48.31], [0.07, 4.59, 47.28], [4.34, 2.98, 47.16], [2.2, 3.0, 45.88], [0.86, 4.6, 45.41], [5.55, 2.99, 44.93], [3.4, 3.01, 43.65], [1.65, 4.61, 43.53], [4.66, 4.61, 42.51], [0.38, 3.01, 42.38], [2.53, 2.99, 41.11], [3.87, 4.6, 40.63], [5.21, 3.0, 40.16], [1.34, 3.0, 38.94], [3.1, 4.61, 38.76], [0.19, 4.63, 37.73], [4.39, 3.03, 37.72], [2.22, 2.89, 36.19], [0.91, 4.61, 35.77], [5.5, 3.06, 35.67], [3.02, 6.2, 52.97], [1.51, 7.81, 52.99], [4.54, 7.81, 52.11], [0.29, 6.2, 51.96], [2.51, 6.2, 50.6], [3.86, 7.81, 50.18], [5.19, 6.2, 49.72], [1.33, 6.2, 48.43], [3.09, 7.81, 48.31], [0.07, 7.81, 47.28], [4.34, 6.2, 47.16], [2.2, 6.22, 45.88], [0.86, 7.83, 45.41], [5.55, 6.21, 44.93], [3.4, 6.23, 43.65], [1.65, 7.84, 43.53], [4.66, 7.84, 42.51], [0.38, 6.23, 42.38], [2.53, 6.21, 41.11], [3.87, 7.82, 40.63], [5.22, 6.21, 40.17], [1.35, 6.2, 38.93], [3.11, 7.83, 38.74], [0.1, 7.87, 37.82], [4.38, 6.23, 37.52], [2.28, 6.2, 36.34], [1.04, 7.78, 36.08], [5.75, 6.3, 35.44], [3.02, 9.42, 52.97], [1.51, 11.03, 52.99], [4.54, 11.03, 52.11], [0.29, 9.42, 51.96], [2.51, 9.42, 50.6], [3.86, 11.03, 50.18], [5.19, 9.42, 49.72], [1.33, 9.42, 48.43], [3.09, 11.04, 48.31], [0.07, 11.04, 47.28], [4.34, 9.42, 47.16], [2.2, 9.44, 45.88], [0.86, 11.05, 45.41], [5.55, 9.43, 44.93], [3.4, 9.45, 43.65], [1.65, 11.06, 43.53], [4.66, 11.06, 42.51], [0.38, 9.45, 42.38], [2.53, 9.43, 41.11], [3.87, 11.05, 40.63], [5.22, 9.43, 40.2], [1.34, 9.42, 39.03], [3.1, 11.02, 38.78], [0.24, 10.88, 37.79], [4.37, 9.53, 37.58], [2.32, 9.39, 36.12], [0.77, 10.98, 35.79], [-0.07, 9.01, 34.89], [3.02, 12.64, 52.97], [1.51, 14.26, 52.99], [4.54, 14.26, 52.11], [0.29, 12.64, 51.96], [2.51, 12.65, 50.6], [3.86, 14.26, 50.18], [5.19, 12.64, 49.72], [1.33, 12.64, 48.43], [3.09, 14.26, 48.31], [0.07, 14.26, 47.28], [4.34, 12.64, 47.16], [2.2, 12.66, 45.88], [0.86, 14.27, 45.41], [5.55, 12.66, 44.93], [3.4, 12.67, 43.65], [1.65, 14.28, 43.53], [4.66, 14.28, 42.51], [0.38, 12.67, 42.38], [2.53, 12.65, 41.11], [3.87, 14.27, 40.63], [5.21, 12.67, 40.14], [1.31, 12.62, 38.81], [3.06, 14.3, 38.74], [6.03, 14.31, 37.58], [4.28, 12.61, 37.55], [2.07, 12.57, 36.53], [1.11, 14.23, 35.83], [4.8, 11.38, 35.75]], "largest_force_eV_per_A": 0.067}, "notes_on_the_results": {"warnings": ["The slab of SrP carries a field, by which its levels are put 0.51 eV higher at the interface than in its middle. The values are less sure for that.", "Alone, the slab of SrP has states deep in its gap, as a face that isn't fully reconstructed does. Its bare levels, the dipole and the work may therefore be far from a real surface's, and so may the line-up where the crystals hardly bond.", "The joined cell has next to no gap in r²SCAN, so the offsets depend on how the states there are filled.", "The joined cell has rearranged, moving an atom of Sr in SrP by 1.4 Å and an atom of O in Ca₂SnO₄ by 1.5 Å, and another search could end elsewhere.", "The crystals have begun to react or mix, and the values include that. These atoms have lost at least half of their shortest bonds to their own crystal, and are bonded to the other: 2 O of Ca₂SnO₄ (from Sn to Sr)."]}, "run_times": ["structure search with the learned potential PET-MAD and D3 (236 atoms): 613 s on 16 vCPUs (AMD EPYC).", "r²SCAN+rVV10 potentials and edges of a bulk crystal in our DFT code, 2 runs (12 to 14 atoms): 7 to 17 s each on 16 vCPUs (AMD EPYC, Intel Xeon).", "HSE06 band edges of a bulk crystal in our DFT code, 2 runs (12 to 14 atoms): 13 to 15 s each on 16 vCPUs (AMD EPYC).", "r²SCAN+rVV10 relaxation of a slab in our DFT code, 3 runs (236 atoms): 812 to 1,562 s each on 60 vCPUs (Intel Xeon).", "r²SCAN+rVV10 single point of a slab in our DFT code, 3 runs (236 atoms): 202 to 530 s each on 60 vCPUs (Intel Xeon).", "r²SCAN+rVV10 relaxation of a slab in our DFT code, 4 runs (96 to 140 atoms): 169 to 357 s each on 16 vCPUs (Intel Xeon).", "r²SCAN+rVV10 single point of a slab in our DFT code, 4 runs (96 to 140 atoms): 81 to 155 s each on 16 vCPUs (Intel Xeon)."]}